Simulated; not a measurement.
{"material": "amorphous Ge₉Sb₈Te₇₀.₅Se₁₂.₄", "family": "chalcogenide glasses", "design": {"Ge": 9, "As": 0, "Sb": 8, "Si": 0, "Ga": 0, "chalcogens": {"Te": 85, "Se": 15}}, "nominal_atomic_percent": {"Ge": 9, "Sb": 8, "Te": 70.55, "Se": 12.45}, "method": "One small cell of this glass, which a learned potential quenched from the melt. r²SCAN-D3 in the DFT code relaxed the atoms without spin, in a cell whose volume the potential had set, and HSE06 was run on the result. A gap lies between a cell's highest filled and lowest empty levels at Γ. The gap without tail states leaves about four orbitals per hundred atoms out of each band. The formation energy is from the elements' crystals, with no correction. The quench is many orders of magnitude faster than any real melt's, and the glass has no hydrogen or pores, so a deposited film may be denser or lighter. This composition may crystallise or unmix when it is really melted. In tests r²SCAN-D3 lowered the potential's resting cells by 20 to 75 meV/atom, so the potential's structures are approximate.", "check_against_measurements": "None of these values has been checked against measurements.", "atoms_in_the_cell": {"Ge": 7, "Sb": 6, "Se": 10, "Te": 55}, "shows_crystalline_order": false, "formation_energy_ev_per_atom": 0.035, "r2scan_gap_ev": 0.868, "r2scan_gap_without_tail_states_ev": 1.098, "hse06_gap_ev": 1.201, "hse06_gap_without_tail_states_ev": 1.446, "relaxation": {"converged": true, "steps": 25, "energy_change_ev": -4.071, "largest_force_left_ev_per_angstrom": 0.038}, "structure_from_the_learned_potential": {"cubic_cell_side_angstrom": 13.974, "positions_angstrom": {"Ge": [[10.979, 6.037, 13.413], [8.14, 8.215, 5.195], [12.546, 3.105, 0.57], [12.94, 5.991, 5.934], [13.272, 8.455, 2.136], [10.085, 8.812, 11.179], [0.867, 7.08, 12.823]], "Sb": [[10.427, 1.237, 6.161], [4.498, 1.295, 10.36], [4.73, 10.289, 5.075], [10.45, 11.393, 5.704], [2.587, 10.598, 1.334], [4.247, 0.876, 0.305]], "Se": [[2.798, 10.634, 12.034], [9.437, 13.16, 7.343], [6.525, 9.004, 3.645], [6.407, 12.107, 5.989], [0.21, 9.131, 13.876], [9.037, 9.567, 6.912], [12.037, 5.275, 1.442], [6.342, 2.075, 13.152], [12.995, 8.306, 6.456], [4.065, 11.999, 3.13]], "Te": [[10.296, 3.077, 8.355], [6.687, 6.982, 10.825], [1.284, 13.083, 11.581], [10.022, 8.428, 13.775], [2.671, 12.581, 6.905], [6.763, 5.949, 0.17], [2.165, 1.84, 8.845], [1.544, 10.71, 8.629], [2.603, 5.084, 10.002], [13.672, 4.484, 7.909], [12.295, 11.746, 9.373], [5.184, 12.481, 8.225], [12.487, 11.018, 2.698], [0.06, 1.548, 10.706], [10.592, 12.634, 11.409], [1.51, 8.319, 7.239], [12.55, 9.134, 10.371], [1.69, 8.978, 3.603], [9.913, 11.955, 1.135], [9.257, 6.679, 9.908], [6.232, 13.413, 1.73], [4.809, 7.495, 7.242], [6.84, 5.181, 2.801], [2.143, 5.587, 0.591], [1.101, 3.128, 13.773], [3.889, 1.287, 4.74], [7.135, 6.151, 6.46], [0.556, 11.417, 4.581], [4.468, 3.811, 11.71], [8.277, 0.083, 13.849], [6.269, 2.324, 8.4], [13.187, 0.138, 6.98], [5.942, 9.156, 9.251], [8.63, 12.119, 3.605], [0.446, 5.248, 3.842], [8.512, 1.724, 9.962], [11.839, 1.453, 2.505], [0.469, 0.875, 3.184], [12.827, 5.965, 11.497], [6.367, 9.99, 13.857], [11.154, 2.385, 12.454], [5.045, 11.793, 12.183], [10.469, 5.312, 5.456], [10.078, 7.377, 3.646], [0.1, 2.48, 5.785], [3.996, 3.59, 6.315], [3.974, 2.779, 2.399], [2.996, 5.827, 4.857], [8.539, 2.958, 2.653], [9.043, 4.254, 13.151], [7.734, 2.009, 5.095], [2.735, 7.655, 11.075], [4.36, 8.34, 0.796], [8.573, 10.896, 10.654], [1.134, 13.494, 0.423]]}}, "structure_relaxed_by_dft": {"cubic_cell_side_angstrom": 13.974, "positions_angstrom": {"Ge": [[10.911, 5.758, 13.466], [7.983, 8.442, 5.042], [12.47, 2.793, 0.863], [12.742, 6.169, 6.14], [13.036, 8.74, 1.916], [10.032, 8.642, 11.113], [0.768, 7.056, 12.974]], "Sb": [[10.555, 1.444, 6.207], [4.327, 1.582, 10.752], [4.631, 10.679, 4.996], [10.831, 11.333, 5.677], [2.349, 10.377, 0.888], [4.619, 0.958, 0.491]], "Se": [[3.006, 11.032, 12.046], [9.474, 13.162, 6.965], [6.55, 9.599, 3.559], [6.003, 12.593, 6.094], [0.095, 9.318, 13.595], [9.218, 9.537, 6.726], [11.92, 5.038, 1.54], [6.437, 1.778, 12.935], [13.225, 8.475, 6.195], [3.97, 12.18, 2.88]], "Te": [[10.194, 2.574, 8.845], [6.59, 6.33, 10.603], [1.346, 13.139, 11.372], [10.164, 8.252, 13.744], [2.53, 12.514, 8.063], [6.782, 5.985, 13.601], [2.348, 2.094, 8.708], [1.987, 9.877, 9.106], [2.228, 5.052, 9.698], [12.788, 4.656, 8.19], [12.279, 11.114, 8.831], [5.273, 12.371, 8.545], [13.013, 11.408, 2.572], [13.819, 1.358, 9.843], [11.055, 12.412, 10.911], [1.759, 8.146, 7.023], [12.445, 8.625, 10.102], [1.556, 8.652, 3.143], [10.151, 11.766, 1.057], [9.245, 6.59, 9.756], [6.203, 13.411, 2.248], [5.047, 8.437, 7.52], [6.741, 5.148, 2.657], [1.927, 6.146, 1.096], [0.952, 2.581, 13.92], [4.5, 1.83, 4.28], [6.623, 6.56, 6.259], [1.104, 11.114, 4.525], [3.809, 4.145, 11.82], [9.095, 0.146, 13.903], [6.216, 2.541, 8.868], [13.448, 0.129, 7.36], [5.948, 9.075, 10.232], [9.288, 12.528, 3.631], [0.335, 5.112, 4.203], [8.236, 0.852, 9.78], [11.968, 1.09, 2.776], [0.572, 0.96, 3.748], [12.855, 5.65, 11.701], [6.447, 9.855, 13.417], [11.071, 1.863, 12.786], [5.224, 12.206, 12.521], [10.359, 5.435, 5.466], [9.513, 7.058, 3.377], [0.047, 2.697, 5.916], [3.965, 3.799, 6.257], [4.303, 3.513, 2.145], [3.015, 5.864, 4.765], [8.321, 2.881, 2.654], [8.816, 4.127, 13.102], [7.908, 2.255, 5.332], [2.654, 7.458, 11.235], [4.224, 8.296, 0.464], [8.748, 10.878, 10.58], [0.52, 13.797, 13.972]]}}, "run_times": ["a learned potential's quench at 0.5 K/ps in LAMMPS, 4 melts to a run, 4 runs (400 to 401 atoms): 3,901 to 4,018 s each on 4 vCPUs (AMD EPYC).", "a learned potential's quench of 6 small cells in LAMMPS (79 atoms): 142 s on 4 vCPUs (AMD EPYC).", "r²SCAN-D3 relaxation, 6 runs (78 to 80 atoms): 228 to 832 s each on 16 vCPUs (AMD EPYC, Intel Xeon).", "r²SCAN-D3 single point, 6 runs (78 to 80 atoms): 8 to 12 s each on 16 vCPUs (AMD EPYC).", "HSE06 single point, 6 runs (78 to 80 atoms): 27 to 66 s each on 16 vCPUs (AMD EPYC, Intel Xeon)."]}